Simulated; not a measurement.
{"formula": "FrPH", "space_group": "P1", "property": "Bader charges", "method": {"name": "r²SCAN+rVV10, with Bader's analysis of the density", "program": "our DFT code", "known_error": "In our tests on over 100 crystals, our DFT code's and VASP's mean charges of an element differed by 0.01 e in the median, and by about 0.3 e at most, in perchlorates, where our DFT code's match a calculation with all the electrons."}, "notes": ["A Bader charge is not an oxidation state: in a salt it's usually smaller, and in an alloy it also counts how the atoms share the space.", "Our own script averages the atoms' charges, and gives any maximum of the density on a bond between two like atoms of a non-metal or metalloid to those atoms.", "The values leave out spin–orbit coupling.", "The remaining notes are on the crystal's structure and ground state.", "Nearly all the compounds of Fr from which the hull is built are copies of like elements' compounds, so a missing competing phase is likelier than usual.", "The gap in r²SCAN+rVV10 is typically 20 to 30% too narrow, by our tests."], "structure": {"cell": {"a": 5.513, "b": 6.369, "c": 6.73, "alpha": 87.46, "beta": 65.24, "gamma": 67.85}, "sites": [["Fr", "1a", 0, 0, 0], ["Fr", "1a", 0.0624, 0.4588, 0.4718], ["P", "1a", 0.3965, 0.3753, 0.8514], ["P", "1a", 0.687, 0.0643, 0.6173], ["H", "1a", 0.4135, 0.5522, 0.71], ["H", "1a", 0.5027, 0.0117, 0.5408]], "relaxed_in": "r²SCAN+rVV10", "starting_structure": "a guess, made by putting other elements into another crystal's structure, with its cell estimated from like compounds, by learned potentials and a fit to DFT's volumes"}, "values": {"mean_charges_e": {"Fr": 0.78, "P": -0.2, "H": -0.58}, "mean_basin_volumes_Å3": {"Fr": 45.4, "P": 33.4, "H": 11.2}}, "ground_state": {"method": "r²SCAN+rVV10", "program": "our DFT code", "energy_above_hull_meV_per_atom": 4, "magnetic_order": "none"}, "notes_on_the_results": {"notes": ["The basins leave out 9% of the cell, where the density is under 0.001 electrons per bohr³."]}, "run_times": {"this_property": ["Our DFT code, r²SCAN+rVV10 single point with Bader charges (6 atoms, 210 k-points): 18 s on 16 vCPUs (Intel Xeon)."]}}